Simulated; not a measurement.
{"series": "Wet etching by water, helped by H₃PO₄, with 3 further water molecules: A bond at a corner of a ten-atom cage cut from silicon and capped with H, as on a (111) face", "what_changes": "the centre's groups", "about": "These values are gathered from the members' own records, and the series may have further members that aren't given here. A pair of members is compared in the methods that have both. The methods disagree on it if two put it in opposite orders, each by more than any stated margin, and it's otherwise too close to tell if one is within that margin. Signs are counted likewise. A percentage is null where the mean size is within the margin. Agreement between methods doesn't show that they're right.", "quantities": [{"quantity": "the free-energy barrier at 25 °C, in kJ/mol, as the largest rise from the separate reactants, their complex or an intermediate", "methods_and_checks": ["Each cluster is a free molecule, whose name gives the bond that breaks after a dash, or as atoms 1 and 2 of its SMILES, and one step's rate isn't a film's etch rate. The functionals' values are def2-TZVPD single points by PySCF 2.15.1, in SMD water unless another continuum is named, on B3LYP-D4's structures, which a learned potential proposed, and with B3LYP-D4's vibrations. Any CCSD(T) is Psi4 1.11's DLPNO, with MP2's correction to the basis limit and ωB97M-V's solvation. The separate reactants are the cluster alone, and the etchant with its waters, each at 1 mol/L but for water, which is pure. Every method's barrier is along the path whose top is the lowest found by ωB97M-V, though it may start from a minimum beside that path, and every method's highest free energy is on that same path, which needn't be the lowest by the other methods. These calculations missed their check against measurements. ωB97M-V's barriers are 13 kJ/mol (17%) off on average for molecules in water, and order 49 of 53 clearly different pairs rightly, but its differences are about as far off as the measured ones are large. Against films' etch rates it's 27 kJ/mol (30%) off for Si, Ge and their compounds, and 44 (54%) too low for metals' oxides. It orders only 24 of 35 clear pairs of films rightly, and wrongly makes nitride faster than silica in dilute HF, and Ge slower than Si in H₂O₂.", "Water's own path also runs in such a bath, so a barrier above water's doesn't mean that this etchant slows the step."], "members": [{"member": "SiH–Si at a corner of a ten-atom cage cut from silicon and capped with H, as on a (111) face", "note": "Associative.", "ωB97M-V": 158.6}, {"member": "Si(OH)–Si at a corner of a ten-atom cage cut from silicon and capped with H, as on a (111) face", "note": "Associative. Its record lists a doubt.", "ωB97M-V": 102.6, "PBE0-D3(BJ)": 98.6, "r²SCAN-D4": 94.2, "LC-ωPBE-D3(BJ)": 119.2, "ωB97M-V in C-PCM": 102.4}, {"member": "SiF–Si at a corner of a ten-atom cage cut from silicon and capped with H, as on a (111) face", "note": "Associative.", "ωB97M-V": 107.0, "PBE0-D3(BJ)": 106.1, "r²SCAN-D4": 104.6, "LC-ωPBE-D3(BJ)": 119.5, "ωB97M-V in C-PCM": 110.5}]}, {"quantity": "the path's highest free energy above the separate reactants at 25 °C, in kJ/mol", "methods_and_checks": ["Each cluster is a free molecule, whose name gives the bond that breaks after a dash, or as atoms 1 and 2 of its SMILES, and one step's rate isn't a film's etch rate. The functionals' values are def2-TZVPD single points by PySCF 2.15.1, in SMD water unless another continuum is named, on B3LYP-D4's structures, which a learned potential proposed, and with B3LYP-D4's vibrations. Any CCSD(T) is Psi4 1.11's DLPNO, with MP2's correction to the basis limit and ωB97M-V's solvation. The separate reactants are the cluster alone, and the etchant with its waters, each at 1 mol/L but for water, which is pure. Every method's barrier is along the path whose top is the lowest found by ωB97M-V, though it may start from a minimum beside that path, and every method's highest free energy is on that same path, which needn't be the lowest by the other methods. These calculations missed their check against measurements. ωB97M-V's barriers are 13 kJ/mol (17%) off on average for molecules in water, and order 49 of 53 clearly different pairs rightly, but its differences are about as far off as the measured ones are large. Against films' etch rates it's 27 kJ/mol (30%) off for Si, Ge and their compounds, and 44 (54%) too low for metals' oxides. It orders only 24 of 35 clear pairs of films rightly, and wrongly makes nitride faster than silica in dilute HF, and Ge slower than Si in H₂O₂.", "Water's own path also runs in such a bath, so a barrier above water's doesn't mean that this etchant slows the step."], "members": [{"member": "SiH–Si at a corner of a ten-atom cage cut from silicon and capped with H, as on a (111) face", "ωB97M-V": 158.6}, {"member": "Si(OH)–Si at a corner of a ten-atom cage cut from silicon and capped with H, as on a (111) face", "ωB97M-V": 102.6, "PBE0-D3(BJ)": 98.6, "r²SCAN-D4": 94.2, "LC-ωPBE-D3(BJ)": 119.2, "ωB97M-V in C-PCM": 102.4}, {"member": "SiF–Si at a corner of a ten-atom cage cut from silicon and capped with H, as on a (111) face", "ωB97M-V": 107.0, "PBE0-D3(BJ)": 106.1, "r²SCAN-D4": 104.6, "LC-ωPBE-D3(BJ)": 119.5, "ωB97M-V in C-PCM": 110.5}]}]}